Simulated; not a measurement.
{"title": "Ordered monolayers of R–SiMe₂(NMe₂) (R = 1H,1H,2H,2H-perfluorodecyl) on hydroxylated α-Al₂O₃(0001), with 15.3 bridging OH per nm²", "method": "Plane-wave PAW DFT in VASP 6.6.1, at 0 K with no vibrations. rev-vdW-DF2 relaxed the structures, and r²SCAN+rVV10, optB88-vdW and BEEF-vdW are single points on those. The three vdW-DFs use VASP's recommended PAW datasets at 500 eV, and r²SCAN+rVV10 harder ones at 600 eV. The single points have real-space projectors, a dipole correction and on a metal a finer mesh of k-points than the relaxations. Smearing is Gaussian, of 0.15 eV on a metal and otherwise 0.03, and energies are extrapolated to none. At each density, rigid molecules with extended chains were packed from random starts, the learned potential PET-MAD-S with D3 relaxed and varied the best of those, and DFT relaxed the lowest few. The free molecule is the lowest of up to four conformers, with its chain extended.", "known_errors": "This kind of calculation missed our marks against measured monolayers, each of which was compared at its measured density, or else at the one with the lowest energy per molecule. For 33 layers the change of work function was off by 0.5 to 0.6 eV (69 to 87%, by the functional), mostly too negative, which is about as poor as guessing one value. Only 8 of those were measured from a clean face, and there rev-vdW-DF2 was off by 0.4 eV (56%). The tilts of 22 were off by 23° (109%), mostly too large. The thicknesses of 13 were off by 18%, and the densities of 18 by 19%, both mostly too small. The energies are unchecked. A second, harder search of 55 random layers found a packing over 0.1 eV lower for 3 of them, by up to 0.3 eV (16%). It moved their changes of work function, which depend strongly on the packing, by about 0.14 eV (12%) on average, and by up to 1.6 eV. Finer k-points moved 16 layers' energies by at most 0.02 eV (0.3% on average). The layer is a perfect crystal with at most three molecules in its cell, on a flat face. So small a cell can space the heads unevenly, which overstates a layer's crowding. A real layer has disordered chains, domains and pinholes, and may rebuild the face, as thiolates do on Cu, Ag and Au by binding adatoms. The search started from the stated form of the head, with acidic protons free to move, so another form may be lower. No barrier to forming the layer, or to its falling apart, was calculated. The energies leave out the entropy that a gas loses on binding, and any solvent, so they don't by themselves say which density forms. ", "face": {"name": "hydroxylated α-Al₂O₃(0001), with 15.3 bridging OH per nm²", "made": "The slab was cut from the bulk crystal, with 4 Al–O₃–Al layers, of which the lowest is held. Each outer Al was replaced by three H. Its back is bare and relaxed. It keeps the lattice constants of r²SCAN+rVV10, and was relaxed again in each layer's own cell."}, "molecule": {"formula": "C₁₄H₁₆F₁₇NSi", "smiles": "CN(C)[Si](C)(C)CCC(F)(F)C(F)(F)C(F)(F)C(F)(F)C(F)(F)C(F)(F)C(F)(F)C(F)(F)F", "R": "1H,1H,2H,2H-perfluorodecyl"}, "equation": "O–H* + R–SiMe₂(NMe₂) → O–SiMe₂R* + HNMe₂", "notation": "* marks what is on the face, and a negative energy is downhill from the clean face and the gas. A tilt is from the face's normal, and the thickness runs from the clean face's highest atom to each molecule's highest, both other than H, and is averaged over the cell's molecules. The change of work function is that of the vacuum level over the face, against that under the slab. It leaves out band bending.", "layers": [{"molecules_per_nm²": 3.41, "area_per_molecule_Å²": 29.3, "molecules_in_the_cell": 2, "k_points": "3×3", "energy_per_area_in_rev-vdW-DF2_eV_per_nm²": 2.9, "thickness_Å": 15.8, "gauche_bonds_within_the_cell's_tails": 0, "each_molecule's_bonds_to_the_face_Å": ["Si–O 1.68", "Si–O 1.68"], "packings_relaxed_with_the_potential": 80, "DFT's_other_packings_above_it_eV_per_molecule": [0.02, 0.04]}, {"molecules_per_nm²": 2.56, "area_per_molecule_Å²": 39.1, "molecules_in_the_cell": 2, "k_points": "2×2", "energy_per_area_in_rev-vdW-DF2_eV_per_nm²": -2.4, "thickness_Å": 12.4, "gauche_bonds_within_the_cell's_tails": 0, "each_molecule's_bonds_to_the_face_Å": ["Si–O 1.68", "Si–O 1.67"], "packings_relaxed_with_the_potential": 80, "DFT's_other_packings_above_it_eV_per_molecule": [0.01, 0.06]}, {"molecules_per_nm²": 2.04, "area_per_molecule_Å²": 48.9, "molecules_in_the_cell": 2, "k_points": "2×2", "energy_per_area_in_rev-vdW-DF2_eV_per_nm²": -2.0, "thickness_Å": 10.9, "gauche_bonds_within_the_cell's_tails": 0, "each_molecule's_bonds_to_the_face_Å": ["Si–O 1.67", "Si–O 1.68"], "packings_relaxed_with_the_potential": 80, "DFT's_other_packings_above_it_eV_per_molecule": [0.06, 0.07]}], "between_the_densities": {"molecules_per_nm²_with_the_lowest_energy_per_molecule": {"rev-vdW-DF2": 2.04, "r²SCAN+rVV10": 2.04, "optB88-vdW": 2.04, "BEEF-vdW": 2.04}, "one_density_is_within_0.05_eV_of_the_lowest_in_every_method": true, "energy_of_each_added_molecule_eV": {"from 2.04 to 2.56 per nm²": {"rev-vdW-DF2": -0.7, "r²SCAN+rVV10": -1.1, "optB88-vdW": -1.4, "BEEF-vdW": -0.5}}, "note": "An added molecule's energy is a small difference between two layers, which magnifies their errors several times."}, "structure_of_one_layer": {"molecules_per_nm²": 2.56, "cell_Å": [[-8.983, 3.112, 0.0], [-2.695, -7.779, 0.0], [0.0, 0.0, 42.0]], "atoms_Å": ["Al -8.08 -1.56 1.00 held", "O -5.17 -2.52 1.14 held", "O -4.21 -0.10 1.14 held", "O -6.79 -0.49 1.14 held", "Al -7.19 1.04 2.00 held", "Al -5.39 -1.04 2.30", "O -7.47 2.48 3.30", "O -8.30 0.07 3.32", "O -5.79 0.55 3.30", "Al -8.09 -1.56 4.20", "Al -7.20 1.03 4.65", "O -8.73 1.67 5.54", "O -6.96 -0.61 5.55", "O -5.88 2.04 5.47", "Al -5.38 -1.03 6.47", "Al -7.21 -6.19 6.73", "O -5.66 0.48 7.62", "H -5.38 0.26 8.52", "O -6.60 -1.97 7.90", "O -4.00 -1.55 7.68", "H -3.27 -0.89 7.67", "Al -3.59 -3.11 1.00 held", "O -9.66 -0.97 1.14 held", "O -8.71 1.45 1.14 held", "O -2.29 -2.04 1.14 held", "Al -2.69 -0.52 2.00 held", "Al -0.90 -2.59 2.30", "O -2.97 0.93 3.29", "O -3.81 -1.49 3.30", "O -1.29 -1.00 3.30", "Al -3.58 -3.11 4.17", "Al -2.70 -0.52 4.64", "O -4.22 0.12 5.49", "O -2.47 -2.14 5.52", "O -1.39 0.47 5.52", "Al -9.87 0.49 6.46", "Al -2.73 -7.77 6.81", "O -1.10 -1.04 7.90", "O -2.07 -3.56 7.60", "H -1.91 -3.36 8.53", "O -8.51 -0.01 7.67", "H -7.75 0.63 7.67", "Al -4.49 1.56 1.00 held", "O -4.27 -7.19 1.14 held", "O -3.32 -4.77 1.14 held", "O -5.89 -5.15 1.14 held", "Al -6.29 -3.63 2.00 held", "Al -4.49 -5.70 2.30", "O -6.57 -2.18 3.31", "O -7.40 -4.60 3.29", "O -4.89 -4.10 3.29", "Al -4.49 1.56 4.16", "Al -6.28 -3.62 4.63", "O -7.79 -2.99 5.52", "O -6.07 -5.26 5.48", "O -5.00 -2.62 5.53", "Al -4.48 -5.70 6.41", "Al -3.61 -3.08 6.75", "O -4.76 -4.21 7.61", "H -4.42 -4.48 8.48", "O -5.67 -6.68 7.60", "H -5.55 -6.37 8.51", "O -3.09 -6.19 7.65", "H -2.31 -5.58 7.65", "Al 0.00 0.00 1.00 held", "O -8.76 -5.63 1.14 held", "O -7.81 -3.21 1.14 held", "O -10.38 -3.60 1.14 held", "Al -1.80 -5.19 2.00 held", "Al -8.98 -4.15 2.30", "O -2.07 -3.73 3.29", "O -2.92 -6.15 3.30", "O -9.38 -2.56 3.30", "Al -8.98 3.12 4.19", "Al -1.79 -5.19 4.64", "O -3.32 -4.53 5.48", "O -10.57 -3.71 5.48", "O -9.46 -1.08 5.50", "Al -8.99 -4.15 6.41", "Al -8.08 -1.56 6.82", "O -9.29 -2.66 7.60", "H -9.08 -2.91 8.52", "O -10.12 -5.13 7.57", "H -9.90 -5.05 8.51", "O -7.60 -4.67 7.66", "H -6.82 -4.07 7.65", "Si -6.53 -2.14 9.56", "C -8.24 -2.03 10.36", "C -5.86 -3.75 10.28", "C -5.55 -0.75 10.42", "C -5.33 -0.90 11.95", "C -5.63 0.40 12.68", "F -6.99 0.53 12.86", "F -5.21 1.49 11.92", "C -4.96 0.58 14.08", "F -3.64 0.24 13.98", "F -5.56 -0.27 14.97", "C -5.04 2.05 14.65", "F -4.23 2.85 13.88", "F -6.33 2.49 14.55", "C -4.57 2.22 16.14", "F -3.43 1.50 16.34", "F -5.55 1.74 16.97", "C -4.29 3.72 16.51", "F -3.10 4.08 15.94", "F -5.28 4.50 15.99", "C -4.20 4.01 18.04", "F -3.49 3.01 18.65", "F -5.46 4.02 18.56", "C -3.50 5.38 18.36", "F -2.15 5.22 18.30", "F -3.87 6.31 17.44", "C -3.85 5.96 19.77", "F -3.02 7.00 20.03", "F -3.69 5.02 20.73", "F -5.12 6.41 19.80", "H -8.79 -2.99 10.37", "H -8.87 -1.25 9.89", "H -8.11 -1.75 11.42", "H -4.76 -3.85 10.26", "H -6.34 -4.63 9.82", "H -6.15 -3.76 11.35", "H -6.10 0.19 10.24", "H -4.56 -0.64 9.94", "H -4.30 -1.21 12.16", "H -5.99 -1.66 12.41", "Si -1.03 -1.01 9.57", "C -2.10 -2.35 10.36", "C 0.68 -1.24 10.31", "C -1.74 0.60 10.30", "C -1.55 0.88 11.81", "C -0.25 1.58 12.20", "F 0.28 2.28 11.13", "F 0.72 0.68 12.61", "C -0.45 2.58 13.37", "F -1.16 1.95 14.35", "F -1.20 3.64 12.91", "C 0.86 3.15 14.03", "F 1.39 2.19 14.83", "F 1.77 3.45 13.05", "C 0.61 4.44 14.88", "F -0.56 4.30 15.56", "F 0.50 5.51 14.02", "C 1.74 4.77 15.91", "F 1.61 3.93 16.98", "F 2.96 4.56 15.33", "C 1.67 6.26 16.42", "F 0.36 6.61 16.58", "F 2.24 7.06 15.47", "C 2.40 6.49 17.79", "F 1.62 6.01 18.79", "F 3.59 5.81 17.79", "C 2.72 7.99 18.10", "F 3.19 8.08 19.36", "F 1.59 8.74 17.99", "F 3.65 8.48 17.26", "H -1.69 -3.37 10.34", "H -3.12 -2.36 9.95", "H -2.18 -2.10 11.43", "H 1.32 -0.34 10.30", "H 1.19 -2.07 9.81", "H 0.56 -1.52 11.37", "H -2.84 0.57 10.15", "H -1.34 1.44 9.72", "H -1.62 -0.02 12.43", "H -2.37 1.54 12.14"]}, "run_times": ["rev-vdW-DF2 relaxation of a molecule in VASP, with the learned potential PET-MAD-S choosing the steps, 4 runs (49 atoms): 867 to 4,683 s each on 32 vCPUs (AMD EPYC).", "single points of a molecule in VASP, in rev-vdW-DF2, optB88-vdW, BEEF-vdW (49 atoms): 1,238 s on 32 vCPUs (AMD EPYC).", "single points of a molecule in VASP, in r²SCAN+rVV10 (49 atoms): 1,118 s on 32 vCPUs (AMD EPYC).", "rev-vdW-DF2 relaxation of a molecule in VASP, with the learned potential PET-MAD-S choosing the steps (10 atoms): 458 s on 8 vCPUs (AMD EPYC).", "single points of a molecule in VASP, in rev-vdW-DF2, optB88-vdW, BEEF-vdW (10 atoms): 708 s on 8 vCPUs (AMD EPYC).", "single points of a molecule in VASP, in r²SCAN+rVV10 (10 atoms): 599 s on 8 vCPUs (AMD EPYC).", "search over packings with the learned potential PET-MAD-S and D3, 3 runs (144 to 188 atoms): 1,317 to 1,654 s each on 32 vCPUs (AMD EPYC).", "rev-vdW-DF2 relaxation in VASP, with the learned potential PET-MAD-S choosing the steps, 15 runs (66 to 188 atoms): 561 to 16,654 s each on 32 vCPUs (AMD EPYC, Intel Xeon).", "single points in VASP, in rev-vdW-DF2, optB88-vdW, BEEF-vdW, 6 runs (66 to 188 atoms): 814 to 1,726 s each on 32 vCPUs (AMD EPYC, Intel Xeon).", "single points in VASP, in r²SCAN+rVV10, 6 runs (66 to 188 atoms): 854 to 3,335 s each on 32 vCPUs (AMD EPYC, Intel Xeon).", "single points in VASP, in rev-vdW-DF2, with spin, 3 runs (144 to 188 atoms): 1,171 to 1,980 s each on 32 vCPUs (AMD EPYC, Intel Xeon)."]}